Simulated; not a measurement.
{"material": "Fm-3m Pd(100) on R-3m Th₃N₄(0001)", "family": "metals on semiconductors and insulators", "design": {"substrate": "Th3N4", "film": "Pd", "fit": 1}, "method": "One abrupt interface between two stoichiometric slabs in vacuum, at 0 K, with the film strained to the substrate. Indices are on the axes of each space group's standard setting. Each crystal was relaxed beforehand in r²SCAN+rVV10 in VASP. The learned potential PET-MAD ranked its faces and endings, and with D3 chose the arrangement, and but for magnetic metals and some other magnets set the film's thinning and inner displacements and each slab's far face, which DFT holds as they are. r²SCAN+rVV10 in our DFT code (PAW, 480 eV, dipole correction) relaxed up to 6 Å on each side of the interface, and the same atoms of each slab alone, for up to three pairs of endings. The values are those of the pair with the highest work of separation less the cost of its two cuts, which is the potential's less what the bare slabs gain in DFT. Band edges are those of the unstrained bulk crystals in HSE06, plus any spin–orbit shift from r²SCAN in VASP, lined up by the atoms' potentials in each slab's middle, and followed to the interface along any field there.", "check_against_measurements": {"summary": "The barriers were compared with published measurements on 249 pairs, whatever face was measured and with a pair's two barriers related by its measured gap, and were 0.45 eV off for electrons and 0.53 for holes (root mean square), with the largest misses on wide gaps. Their differences between two substrates under one metal beat predicting none, though for electrons only narrowly without the gaps of over 5 eV, but those between two metals on one substrate didn't: they were 0.44 eV off against 0.38, though 70% of those measured at 0.2 eV or more had the right sign. The works were compared with those of 62 pairs, mostly from liquid drops on ceramics or glass and then raised by 28% (the median by which the solid metals' calculated surface energies exceed their liquids' measured surface tensions), and were 0.76 J/m² too high on average, most of all on nitrides, SiC and diamond, and their differences were worse than predicting none (1.04 against 0.54 J/m²). The dipole is unchecked. Where two metals' barriers were calculated to differ by 0.65 eV or more, the measured difference was typically a third of that, so a ranking of metals is the calculation's, and may not hold in real contacts. The 25 electron barriers that were calculated at 0.6 eV or less, with 1.5 eV or more for holes, were 0.5 eV too low on average. About a fifth of the library was added after this comparison: most of its magnets, ordered alloys and semimetals, every crystal of over 24 atoms, and those with Pr, Nd or a noble gas. Eleven electron barriers with those metals, seven of them Cr's, were then 0.77 eV off, or 0.43 without Cr on BN, which was 2.2 eV too low. Three more were stopped unfinished.", "properties": {"electron barrier": {"bar": "missed, with an error in a change of substrate of 0.63 eV, against a bar of 0.40 and 1.31 for predicting no change", "least_change_taken_as_resolved": "0.65 eV"}, "hole barrier": {"bar": "missed, with an error in a change of substrate of 0.80 eV, against a bar of 0.40 and 1.71 for predicting no change", "least_change_taken_as_resolved": "0.8 eV"}}, "failed": {"a barrier's change between two metals on one substrate": "an error of 0.44 eV, against a bar of 0.40 and 0.38 for predicting no change", "work of separation": "an error in a change of 1.04 J/m², against a bar of 0.45 and 0.54 for predicting no change"}}, "known_limit": "Against measurements of liquid metals on crystals with a gap, this method's works of separation did worse than predicting no change. They are those of ideal, clean faces, and can be many times the measured ones, above all on diamond, SiC and nitrides. Our DFT code often warns that a k-mesh, which is shifted off Γ, lacks the crystal's symmetry. For 107 bulk crystals with that warning, the HSE06 gaps were within 0.1 eV of VASP's. Its effect on the slabs is untested.", "warnings": ["Nothing tests how far the two crystals would react in time, or whether this interface could be grown. Other faces, endings or oxygen contents can give very different values."], "substrate": {"formula": "Th3N4", "space_group": "R-3m", "lattice_lengths_A": [3.872, 3.872, 27.299], "face": "(0001)", "cells_in_the_ending": 1, "outer_planes_before_relaxing": "N, Th at 0.6 Å, N at 2.4 Å", "on_the_relaxed_bare_face": "each element's outermost atom lies at a depth of 0.0 Å for N and 0.5 Å for Th", "hse06_gap_eV": 2.23, "r2scan_rvv10_gap_without_spin_orbit_coupling_eV": 1.74, "spin_orbit_coupling_included": true, "bare_ionisation_energy_eV": 4.82, "bare_electron_affinity_eV": 2.59}, "film": {"formula": "Pd", "space_group": "Fm-3m", "lattice_lengths_A": [3.897, 3.897, 3.897], "face": "(100)", "cells_in_the_ending": 1, "outer_planes_before_relaxing": "Pd, Pd at 1.9 Å", "note": "The lattice lengths are the unstrained crystal's, and the bare levels the strained film's.", "bare_work_function_eV": 5.17}, "fit": "5 cells of Pd(100) on 3 of Th₃N₄(0001), with [001] along [1-210], in 39.0 Å² and 72 atoms; the film is strained by +3.2% and −0.7% in the plane and −1.8% along its normal", "values": {"electron_barrier_eV": 1.55, "hole_barrier_eV": 0.68, "work_of_separation_J_per_m2": 2.13, "shortest_distance_across_A": 2.02, "interface_dipole_eV": 1.03}, "standard_errors": {}, "definitions": {"electron_barrier_eV": "The substrate's conduction edge less the Fermi level.", "hole_barrier_eV": "The Fermi level less the substrate's valence edge.", "work_of_separation_J_per_m2": "The energy to part the interface into two relaxed slabs, with the film still strained.", "shortest_distance_across_A": "The shortest distance between an atom of the substrate and one of the film.", "interface_dipole_eV": "How far joining raises the film's levels against the substrate's, from where a common vacuum level puts them."}, "search": ["the learned potential PET-MAD, with D3's dispersion, relaxed 32 placings, and has a work of separation of 2.43 J/m² for this one", "Th₃N₄ ends, before relaxing and in one cell of its face, in N, Th at 0.6 Å, N at 2.4 Å"], "other_endings": [], "bonding": "shortest distance across 2.02 Å (Pd–N, the film's atom first); contacts within 1.17 times their covalent radii and 0.7 Å of both atoms' shortest: Pd–N 5.1 per nm² at 2.02–2.07 Å, Pd–Th 12.8 per nm² at 2.76–3.37 Å", "structure": {"cell_A": [[3.872, 0.0, 0.0], [-1.936, 10.06, 0.0], [0.0, 0.0, 40.96]], "symbols": "N Th N Th N Th N N Th N Th N Th N N Th N Th N Th N N Th N Th N Th N N Th N Th N Th N N Th N Th N Th N Pd Pd Pd Pd Pd Pd Pd Pd Pd Pd Pd Pd Pd Pd Pd Pd Pd Pd Pd Pd Pd Pd Pd Pd Pd Pd Pd Pd Pd Pd", "substrate_atoms": 42, "positions_from_the_learned_potential_A": [[1.92, 1.1, 6.54], [-0.02, 2.22, 7.11], [1.94, 3.35, 8.94], [1.92, 1.11, 10.15], [0.0, 2.24, 11.33], [1.94, 3.35, 13.17], [1.94, 1.12, 13.75], [1.94, 3.35, 15.62], [1.94, 1.12, 16.2], [-0.0, 2.24, 18.04], [3.86, 0.05, 19.48], [1.94, 1.36, 20.32], [-0.02, 2.25, 22.3], [1.94, 10.02, 21.95], [-0.02, 4.46, 6.54], [1.92, 5.57, 7.11], [0.01, 6.7, 8.94], [-0.01, 4.46, 10.15], [1.94, 5.59, 11.33], [-0.0, 6.71, 13.17], [0.0, 4.47, 13.75], [-0.0, 6.71, 15.62], [-0.0, 4.47, 16.2], [1.94, 5.59, 18.04], [1.93, 3.35, 19.18], [-0.01, 4.45, 20.49], [1.93, 5.6, 22.17], [1.92, 3.37, 22.83], [1.92, 7.81, 6.54], [-0.02, 8.93, 7.11], [-1.93, 10.06, 8.94], [1.92, 7.81, 10.15], [0.0, 8.94, 11.33], [1.94, 10.06, 13.17], [1.94, 7.82, 13.75], [1.94, 10.06, 15.62], [1.94, 7.82, 16.2], [-0.0, 8.94, 18.04], [-0.01, 6.72, 19.22], [1.92, 7.49, 20.43], [0.0, 8.93, 22.55], [-0.01, 6.66, 22.85], [-0.01, 4.07, 34.42], [1.92, 4.07, 32.54], [-0.01, 4.07, 30.64], [1.92, 4.1, 28.74], [-0.01, 4.12, 26.79], [1.92, 3.96, 24.82], [-0.01, 8.09, 34.42], [1.92, 8.09, 32.54], [-0.01, 8.09, 30.64], [1.92, 8.06, 28.74], [-0.01, 8.06, 26.83], [1.92, 8.14, 24.91], [1.92, 6.08, 34.42], [-0.01, 6.08, 32.54], [1.92, 6.08, 30.64], [-0.01, 6.08, 28.73], [1.92, 6.06, 26.76], [-0.01, 6.12, 24.81], [1.92, 2.05, 34.42], [-0.01, 2.05, 32.54], [1.92, 2.06, 30.64], [-0.01, 2.07, 28.76], [1.92, 2.09, 26.92], [-0.01, 2.0, 25.04], [3.86, 0.04, 34.42], [1.92, 0.04, 32.54], [3.86, 0.04, 30.64], [1.92, 0.03, 28.77], [3.86, 0.01, 26.9], [1.92, 0.11, 24.98]], "relaxed_positions_A": [[1.92, 1.1, 6.54], [-0.02, 2.22, 7.11], [1.94, 3.35, 8.94], [1.92, 1.11, 10.15], [0.0, 2.24, 11.33], [1.94, 3.35, 13.17], [1.94, 1.12, 13.75], [1.94, 3.35, 15.62], [1.94, 1.12, 16.2], [0.0, 2.24, 18.04], [3.87, 0.07, 19.33], [1.94, 1.31, 20.26], [0.0, 2.21, 22.21], [1.94, 10.01, 21.89], [-0.02, 4.46, 6.54], [1.92, 5.57, 7.11], [0.01, 6.7, 8.94], [-0.01, 4.46, 10.15], [1.94, 5.59, 11.33], [0.0, 6.71, 13.17], [0.0, 4.47, 13.75], [0.0, 6.71, 15.62], [0.0, 4.47, 16.2], [1.94, 5.59, 18.04], [1.94, 3.34, 19.17], [-0.0, 4.51, 20.57], [1.94, 5.57, 22.22], [1.94, 3.31, 22.82], [1.92, 7.81, 6.54], [-0.02, 8.93, 7.11], [-1.93, 10.06, 8.94], [1.92, 7.81, 10.15], [0.0, 8.94, 11.33], [1.94, 10.06, 13.17], [1.94, 7.82, 13.75], [1.94, 10.06, 15.62], [1.94, 7.82, 16.2], [0.0, 8.94, 18.04], [-0.0, 6.67, 19.2], [1.94, 7.43, 20.58], [0.0, 8.86, 22.29], [-0.0, 6.65, 23.15], [0.01, 3.53, 34.38], [1.95, 3.53, 32.5], [0.01, 3.53, 30.61], [1.94, 3.55, 28.73], [0.01, 3.57, 26.8], [1.94, 3.46, 24.83], [0.01, 7.55, 34.38], [1.95, 7.55, 32.5], [0.01, 7.55, 30.61], [1.95, 7.54, 28.71], [0.01, 7.54, 26.74], [1.94, 7.6, 24.73], [1.95, 5.54, 34.38], [0.01, 5.54, 32.5], [1.95, 5.54, 30.61], [0.01, 5.56, 28.71], [1.95, 5.54, 26.79], [0.01, 5.47, 24.85], [1.95, 1.52, 34.38], [0.01, 1.52, 32.5], [1.95, 1.52, 30.61], [0.01, 1.52, 28.74], [1.94, 1.55, 26.88], [0.01, 1.49, 24.99], [3.88, -0.49, 34.38], [1.95, -0.49, 32.5], [3.88, -0.49, 30.61], [1.94, -0.51, 28.72], [3.88, -0.53, 26.85], [1.94, -0.43, 24.94]], "largest_force_eV_per_A": 0.068}, "run_times": ["structure search with the learned potential PET-MAD and D3 (72 atoms): 84 s on 16 vCPUs (Intel Xeon).", "r²SCAN+rVV10 potentials and edges of a bulk crystal in our DFT code (7 atoms): 6 s on 16 vCPUs (AMD EPYC).", "HSE06 band edges of a bulk crystal in our DFT code (7 atoms): 7 s on 16 vCPUs (AMD EPYC).", "r²SCAN+rVV10 relaxation of a slab in our DFT code, 4 runs (30 to 72 atoms): 16 to 606 s each on 16 vCPUs (AMD EPYC).", "r²SCAN+rVV10 single point of a slab in our DFT code, 3 runs (30 to 72 atoms): 31 to 208 s each on 16 vCPUs (AMD EPYC)."]}